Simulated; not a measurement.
{"formula": "SrY12Ni6", "space_group": "Im-3", "property": "orbital make-up of the electronic states", "method": {"name": "r²SCAN, with Löwdin's projections of the states", "program": "our DFT code", "known_error": "In our tests on 61 crystals, our DFT code and VASP agreed within 0.05 eV on a centre and 1 point on a share nine times in ten, but another choice of orbitals often changes a share by 10 to 60% of itself, and typically moves a centre by 0.1 eV, or by 0.3 for an early metal's d and 0.7 for a metal's p."}, "notes": ["Our DFT code projects the states on free atoms' orbitals, made orthogonal by Löwdin's method, and our own script averages over energy, so counts and shares are approximate.", "A shell's centre is the mean energy of the middle 80% of its filled states, over all its element's atoms, and its marks are the means around their 10% and 90% points. Its count includes its share of the bonds, so a formally empty shell has one too.", "Energies are from the Fermi level, and states are counted down to −12 eV, or −17 for Y 4d. A shell may have gaps between its marks, so its centre is a mean and needn't be a level. Weight in a distant band can pull a mark far out, and the centre too.", "Densities of states are of both spins, and are converged to about 5%, except beside narrow peaks and in dips. Those at the Fermi level are averaged over about 0.1 eV, so beside a steep edge they take in its tail.", "The rest of the states lies in shells that aren't named, such as most elements' outer s, or in no orbital, as between the atoms. Most metals' empty p shells aren't projected on, so their neighbours' counts and shares take in part of that weight.", "The empty d shell of Sr is projected on for the shares, and not for the counts.", "The d shells of Sr and Y are wide enough to take in part of the neighbours' states, so their weight in the filled states and at the Fermi level can be too high."], "structure": {"cell": {"a": 9.988}, "sites": [["Y", "24g", 0, 0.1874, 0.3182], ["Sr", "2a", 0, 0, 0], ["Ni", "12e", 0.1207, 0, 0.5]], "relaxed_in": "r²SCAN", "starting_structure": "a guess, made by putting other elements into a known structure and scaling its cell"}, "values": {"filled_shells": {"Y 4d": {"electrons_per_atom": 2.1, "centre_eV": -1.54, "lower_mark_eV": -3.1, "upper_mark_eV": -0.2}, "Ni 3d": {"electrons_per_atom": 8.9, "centre_eV": -2.13, "lower_mark_eV": -2.8, "upper_mark_eV": -1.3}}, "states_at_the_fermi_level_per_eV_per_atom": 0.48, "mean_states_per_eV_per_atom_in_ranges_from_the_fermi_level": {"−1.5 to 0 eV": 0.84, "−0.3 to 0 eV": 0.89, "0 to 0.3 eV": 1.12, "0 to 1.5 eV": 1.15}, "shares_at_the_fermi_level_percent": {"Y 4d": 69, "Ni 3d": 11, "Sr 4d": 5, "the rest": 15}, "states_at_the_fermi_level_per_eV_per_atom_of_its_element": {"Y 4d": 0.53, "Sr 4d": 0.44, "Ni 3d": 0.17}}, "ground_state": {"method": "r²SCAN", "program": "our DFT code", "energy_above_hull_meV_per_atom": 76, "magnetic_order": "none"}, "notes_on_the_results": {"notes": ["Within 1.5 eV of the Fermi level the density of states, per eV and atom and averaged over about 0.1 eV, is highest (1.71) at +0.60 eV. It stays above half of that from +0.08 to +1.03 eV. Within 1.5 eV of the Fermi level it is lowest (0.32) at −1.20 eV."]}, "run_times": {"this_property": ["Our DFT code, r²SCAN single point with density of states, 2 runs (19 atoms, 5×5×5 k-mesh, 10×10×10 k-mesh for the density of states): 54 to 71 s each on 16 vCPUs (Intel Xeon).", "Of these, the runs added for the analysis of the shells (methods run: r²SCAN) used 14 vCPU-minutes.", "Of these, the runs added for the analysis of the Fermi level (methods run: r²SCAN) used 19 vCPU-minutes.", "A calculation may also rest on runs that weren't added for it."]}}